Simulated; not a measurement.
{"subject": "Diffusion of H as an interstitial along the Σ5 (210)[001] symmetric tilt boundary of NiAl (CsCl type)", "series": ["Interstitials diffusing along the Σ5 (210)[001] symmetric tilt boundary of NiAl (CsCl type), in which the moving element changes", "Diffusion of H as an interstitial along grain boundaries of NiAl (CsCl type), in which the boundary changes"], "method": "Plane-wave PAW r²SCAN, at a cutoff of 510 eV, with no spin–orbit coupling, zero-point energy, tunnelling or entropy. The periodic cell has 176 sites and one defect, 8.6 Å from its images. Its size is fixed, as are the atoms at its second boundary, 14.4 Å away. The perfect crystal's cell has 128 sites, and meshes that are about as dense. A learned potential proposed the defect's forms and the hops between them, some of several atoms at once, within about 4.5 Å of the boundary. An optimiser of ours then relaxed on r²SCAN's forces the forms that might be lowest, and the forms and saddles of the lowest routes, aiming at 0.03 eV/Å, on 5 k-points and with a Gaussian smearing of 0.25 eV. Those runs had no spin. Hops in which atoms pass from site to site in a ring round the cell, or that take an antisite about half its width from the rest of the defect, were left out. Each relaxed hop was traced from end to end, in steps that move no atom by more than about 0.7 Å, so a short one may have no points but its ends and its top. No frequencies were calculated. Each energy is a single point on 27 k-points, with a search for lower electronic states, extrapolated from a smearing of 0.15 eV. There the program solves a few k-points and interpolates to the rest, and the search's trials take a coarser mesh. The other methods are such single points on r²SCAN's deciding structures, on 27 k-points, scaled to their own volume of NiAl: PBEsol (480 eV, lengths × 0.9993) and RPBE (480 eV, lengths × 1.0186). Lengths, charges and moments are r²SCAN's. A route is a chain of hops that carries H on without end, at least partly along the named direction, and its migration barrier is its highest point over that defect's lowest form. Each migration barrier counts from the lowest state in its own cell, so where the boundary binds the mover it can have a higher one than the crystal and still carry more.", "known_errors": "In random cases without a gap, a second search, twice as hard and on another potential, changed the easiest direction's value by 0.03 eV on average (2% of the mean value), and by over 0.1 eV in 4 of 32, and the other direction's by 0.02 eV on average (1% of the mean value), and by over 0.1 eV in 3 of 32. In tests, mostly of metals' grain boundaries, a new search in a cell of about twice the area changed the easiest direction's value by 0.15 eV on average (8% of the mean value), and by over 0.1 eV in 7 of 12, and the other direction's by 0.13 eV on average (6% of the mean value), and by over 0.1 eV in 3 of 11. One ordered boundary or interface at 0 K isn't a real one, which is more disordered and has many routes.", "lab_check": "Too few measurements could be compared to pass or fail our migration barriers in conducting compounds. The mean error of r²SCAN was 1.56 eV for 3 loosely measured activation energies of guests in films of TiN (205% of their size, with all of ours too high). Such measurements disagree widely, and a film may have open gaps between its grains.", "clean_boundary": {"method": "r²SCAN", "crystal": "CsCl type", "sigma": 5, "disorientation_deg": 36.87, "energy_J_m2": 1.189, "excess_volume_A": 0.34, "work_of_separation_J_m2": 3.28, "roomiest_hole_radius_A": 1.98, "roomiest_hole_radius_in_the_bulk_A": 1.6, "repeat_in_coincidence_cells": 1, "found_by": "A search of 932 trials on interatomic potentials, ranked by the learned PET-MAD, varied the grains' slide, the boundary's number of atoms and its repeat, at the crystal's composition. r²SCAN relaxed the lowest candidates, and this is the lowest of those that ended soundly, or the simplest that ties with it."}, "in_the_perfect_crystal": [{"defect": "H as an interstitial", "searched": {"PET-MAD": {"starts": 19, "forms": 1, "paths": 5}, "r²SCAN": {"forms": 1, "paths": 1}}, "forms": [{"form": "A", "H": {"neighbours_A": {"Ni": [1.57, 1.57]}, "next_atom_beyond_those_A": 2.06, "Voronoi_volume_A3": 6.7, "Bader_charge_e": -0.65}, "over_the_lowest_form_eV": {"r²SCAN": 0.0}}], "main_hops": [{"hop": 1, "between_forms": ["A", "A"], "atoms_that_move_A": [["H", 2.03]], "H_at_the_top": {"neighbours_A": {"Ni": [1.52, 2.02, 2.02], "Al": [1.74, 1.74]}, "next_atom_beyond_those_A": 2.59, "Voronoi_volume_A3": 6.8}, "top_over_its_two_ends_eV": {"r²SCAN": [0.55, 0.55]}, "top_over_the_lowest_form_eV": {"r²SCAN": 0.55}}], "lowest_route_in_any_direction": {"hops_in_a_repeat": 2, "repeat_A": 2.86, "highest_hop": 1, "migration_barrier_eV": {"r²SCAN": 0.55, "PBEsol": 0.56, "RPBE": 0.5}}}], "at_the_boundary": [{"defect": "H as an interstitial", "searched": {"PET-MAD": {"starts": 140, "forms": 27, "paths": 249}, "r²SCAN": {"forms": 5, "paths": 5, "further_tops_looked_at": 9}}, "forms": [{"form": "A", "H": {"height_A": 0.04, "neighbours_A": {"Ni": [1.61, 1.66, 1.66]}, "next_atom_beyond_those_A": 2.21, "Voronoi_volume_A3": 7.5, "Bader_charge_e": -0.32}, "over_the_lowest_form_eV": {"r²SCAN": 0.0}}, {"form": "B", "H": {"height_A": 0.78, "neighbours_A": {"Ni": [1.55, 1.61]}, "next_atom_beyond_those_A": 1.86, "Voronoi_volume_A3": 8.2, "Bader_charge_e": -0.57}, "over_the_lowest_form_eV": {"r²SCAN": 0.22}}, {"form": "C", "H": {"height_A": 0.85, "neighbours_A": {"Ni": [1.62, 1.62]}, "next_atom_beyond_those_A": 1.99, "Voronoi_volume_A3": 8.0, "Bader_charge_e": -0.49}, "over_the_lowest_form_eV": {"r²SCAN": 0.31}}, {"form": "D", "H": {"height_A": 0.24, "neighbours_A": {"Ni": [1.54], "Al": [1.83, 1.91, 1.91]}, "next_atom_beyond_those_A": 2.69, "Voronoi_volume_A3": 8.8, "Bader_charge_e": -0.82}, "over_the_lowest_form_eV": {"r²SCAN": 0.54}}, {"form": "E", "H": {"height_A": 0.25, "neighbours_A": {"Ni": [1.54], "Al": [1.75, 1.94, 1.95]}, "next_atom_beyond_those_A": 2.62, "Voronoi_volume_A3": 8.9, "Bader_charge_e": -0.86}, "over_the_lowest_form_eV": {"r²SCAN": 0.54}}], "main_hops": [{"hop": 1, "between_forms": ["A", "B"], "atoms_that_move_A": [["H", 1.86]], "H_at_the_top": {"height_A": 0.33, "neighbours_A": {"Ni": [1.57]}, "next_atom_beyond_those_A": 1.93, "Voronoi_volume_A3": 7.7, "Bader_charge_e": -0.46}, "top_over_its_two_ends_eV": {"r²SCAN": [0.41, 0.19]}, "top_over_the_lowest_form_eV": {"r²SCAN": 0.41}}, {"hop": 2, "between_forms": ["B", "C"], "atoms_that_move_A": [["H", 1.91]], "H_at_the_top": {"height_A": 0.79, "neighbours_A": {"Ni": [1.56]}, "next_atom_beyond_those_A": 1.9, "Voronoi_volume_A3": 7.9, "Bader_charge_e": -0.45}, "top_over_its_two_ends_eV": {"r²SCAN": [0.27, 0.18]}, "top_over_the_lowest_form_eV": {"r²SCAN": 0.49}}, {"hop": 3, "between_forms": ["A", "D"], "atoms_that_move_A": [["H", 2.59]], "H_at_the_top": {"height_A": 0.42, "neighbours_A": {"Ni": [1.51], "Al": [1.8, 1.82]}, "next_atom_beyond_those_A": 2.25, "Voronoi_volume_A3": 8.7, "Bader_charge_e": -0.72}, "top_over_its_two_ends_eV": {"r²SCAN": [0.65, 0.11]}, "top_over_the_lowest_form_eV": {"r²SCAN": 0.65}}, {"hop": 4, "between_forms": ["C", "E"], "atoms_that_move_A": [["H", 1.78]], "H_at_the_top": {"height_A": 0.29, "neighbours_A": {"Ni": [1.52], "Al": [1.71, 1.79]}, "next_atom_beyond_those_A": 2.54, "Voronoi_volume_A3": 9.1, "Bader_charge_e": -0.81}, "top_over_its_two_ends_eV": {"r²SCAN": [0.33, 0.1]}, "top_over_the_lowest_form_eV": {"r²SCAN": 0.65}}, {"hop": 5, "between_forms": ["D", "E"], "atoms_that_move_A": [["H", 1.54]], "H_at_the_top": {"height_A": 0.25, "neighbours_A": {"Al": [1.87, 1.91, 1.92, 1.94], "Ni": [2.31, 2.46]}, "next_atom_beyond_those_A": 3.01, "Voronoi_volume_A3": 9.2, "Bader_charge_e": -1.0}, "top_over_its_two_ends_eV": {"r²SCAN": [0.38, 0.37]}, "top_over_the_lowest_form_eV": {"r²SCAN": 0.91}}], "lowest_route_along_[001]": {"hops_in_a_repeat": 2, "repeat_A": {"[001]": 2.86, "[1-20]": 0.0}, "highest_hop": 1, "migration_barrier_eV": {"r²SCAN": 0.41, "PBEsol": 0.4, "RPBE": 0.38}}, "lowest_route_along_[1-20]": {"hops_in_a_repeat": 5, "repeat_A": {"[001]": 5.73, "[1-20]": 6.4}, "highest_hop": 5, "migration_barrier_eV": {"r²SCAN": 0.91, "PBEsol": 0.89, "RPBE": 0.8}}}], "result": {"in the perfect crystal": {"migration_barrier_eV": {"r²SCAN": 0.55, "PBEsol": 0.56, "RPBE": 0.5}}, "along [001]": {"migration_barrier_eV": {"r²SCAN": 0.41, "PBEsol": 0.4, "RPBE": 0.38}}, "along [1-20]": {"migration_barrier_eV": {"r²SCAN": 0.91, "PBEsol": 0.89, "RPBE": 0.8}}, "segregation_energy_eV_negative_if_bound": {"r²SCAN": -0.69, "PBEsol": -0.66, "RPBE": -0.62}, "easiest_top_over_the_lowest_state_in_the_perfect_crystal_eV": {"r²SCAN": -0.28, "PBEsol": -0.26, "RPBE": -0.23}, "easiest_direction_less_the_perfect_crystal_eV": {"r²SCAN": -0.14, "PBEsol": -0.16, "RPBE": -0.11}, "agreement": "The methods agree on the sign. In r²SCAN, PBEsol and RPBE the migration barrier is lower along the boundary. They span 0.05 eV, or 31% of the largest.", "with_the_segregation_energy_counted": {"about": "That difference plus the segregation energy is the change in the activation energy of the flux that this defect carries, while it's dilute and in equilibrium with the perfect crystal. A strongly bound one soon fills its sites, and then gains less. Another defect may carry more.", "easiest_direction_less_the_perfect_crystal_eV": {"r²SCAN": -0.83, "PBEsol": -0.82, "RPBE": -0.73}, "agreement": "The methods agree on the sign. In r²SCAN, PBEsol and RPBE that flux has a lower activation energy along the boundary. They span 0.10 eV, or 12% of the largest."}, "log10_rates": {"about": "The common logarithm of (kT/h) exp(−E/kT), per second, with that migration barrier as E. The prefactor is assumed, and entropies and correlation are left out, so it may be off by a few powers of ten. It's for a defect that is already there.", "at_100_C": {"easiest direction": {"r²SCAN": 7.4, "PBEsol": 7.5, "RPBE": 7.8, "spread": 0.4}, "perfect crystal": {"r²SCAN": 5.5, "PBEsol": 5.3, "RPBE": 6.1, "spread": 0.8}}, "at_400_C": {"easiest direction": {"r²SCAN": 10.1, "PBEsol": 10.2, "RPBE": 10.3, "spread": 0.2}, "perfect crystal": {"r²SCAN": 9.0, "PBEsol": 9.0, "RPBE": 9.4, "spread": 0.4}}}}, "structures": {"of": "H as an interstitial, at the boundary, relaxed in r²SCAN", "cell_A": [[5.7275, 6.4036, 0.0], [-5.7275, 6.4036, 0.0], [0.0, 0.0, 28.8485]], "boundary_at_z_A": 14.42, "symbols": "Al Ni Al Ni Al Ni Al Ni Al Ni Al Ni Al Ni Al Ni Al Ni Al Ni Al Ni Al Ni Ni Al Ni Al Ni Al Ni Al Ni Al Ni Al Ni Al Ni Al Ni Al Ni Al Ni Al Ni Al Ni Al Ni Al Ni Al Ni Al Ni Al Ni Al Ni Al Ni Al Ni Al Ni Al Ni Al Ni Al Ni Al Ni Al Ni Al Ni Al Ni Al Ni Al Ni Al Ni Al Ni Al Ni Al Ni Al Ni Al Ni Al Ni Al Ni Al Ni Al Ni Al Ni Al Ni Al Ni Al Ni Al Ni Al Ni Al Ni Al Ni Al Ni Al Ni Al Ni Al Ni Al Ni Al Ni Al Ni Al Ni Al Ni Al Ni Al Ni Al Ni Al Ni Al Ni Al Ni Al Ni Al Ni Al Ni Al Ni Al Ni Al Ni Al Ni Al Ni Al Ni Al Ni Al Ni Al Ni Al H", "lowest_form_A": [[-2.15, 10.8, 0.75], [-0.72, 12.58, 1.6], [-2.15, 8.12, 1.89], [-2.15, 10.45, 27.23], [-0.72, 8.63, 28.1], [-2.15, 6.72, 28.5], [0.72, 4.4, 0.75], [2.15, 6.18, 1.6], [0.72, 1.72, 1.89], [0.72, 4.04, 27.23], [2.15, 2.23, 28.1], [0.72, 0.32, 28.5], [0.72, 10.8, 0.75], [2.15, 12.58, 1.6], [0.72, 8.12, 1.89], [0.72, 10.45, 27.23], [2.15, 8.63, 28.1], [0.72, 6.72, 28.5], [3.58, 10.8, 0.75], [5.01, 12.58, 1.6], [3.58, 8.12, 1.89], [3.58, 10.45, 27.23], [5.01, 8.63, 28.1], [3.58, 6.72, 28.5], [-0.72, 10.02, 2.64], [-2.15, 11.94, 3.39], [-0.72, 7.52, 3.92], [-2.15, 9.39, 4.57], [-0.72, 11.29, 5.26], [-2.15, 6.82, 5.87], [-0.72, 8.73, 6.48], [-2.15, 10.66, 7.17], [-0.72, 12.6, 7.8], [-2.15, 8.12, 8.42], [-0.72, 10.05, 9.08], [-2.15, 11.95, 9.73], [-0.73, 7.47, 10.35], [-2.15, 9.4, 10.96], [-0.72, 11.28, 11.68], [-2.16, 6.82, 12.29], [-0.73, 8.74, 12.8], [-2.15, 10.56, 13.66], [-0.72, 12.47, 14.08], [-0.75, 8.43, 15.19], [-2.16, 6.63, 16.04], [-0.72, 11.08, 16.32], [-2.16, 9.19, 17.08], [-0.73, 7.27, 17.82], [-2.14, 11.69, 18.36], [-0.72, 9.81, 19.01], [-2.16, 7.92, 19.7], [-0.72, 12.38, 20.3], [-2.15, 10.47, 20.91], [-0.72, 8.54, 21.6], [-2.15, 6.6, 22.24], [-0.72, 11.08, 22.86], [-2.15, 9.15, 23.52], [-0.72, 7.24, 24.16], [-2.15, 11.73, 24.8], [-0.72, 9.8, 25.4], [-2.15, 7.91, 26.11], [-0.72, 12.37, 26.73], [2.15, 3.61, 2.64], [0.72, 5.54, 3.39], [2.15, 1.11, 3.92], [0.72, 2.99, 4.57], [2.15, 4.88, 5.26], [0.72, 0.42, 5.87], [2.15, 2.33, 6.48], [0.72, 4.26, 7.16], [2.15, 6.2, 7.8], [0.72, 1.71, 8.43], [2.14, 3.65, 9.08], [0.72, 5.55, 9.73], [2.14, 1.06, 10.36], [0.71, 2.99, 10.96], [2.14, 4.88, 11.68], [0.71, 0.41, 12.3], [2.14, 2.33, 12.8], [0.71, 4.14, 13.65], [2.16, 6.08, 14.07], [2.14, 2.0, 15.17], [0.71, 0.22, 16.03], [2.15, 4.68, 16.32], [0.71, 2.79, 17.06], [2.14, 0.86, 17.82], [0.71, 5.3, 18.34], [2.14, 3.42, 19.01], [0.71, 1.52, 19.7], [2.15, 5.98, 20.3], [0.72, 4.08, 20.91], [2.14, 2.14, 21.6], [0.72, 0.2, 22.24], [2.15, 4.68, 22.86], [0.72, 2.74, 23.52], [2.15, 0.84, 24.16], [0.72, 5.33, 24.8], [2.15, 3.4, 25.4], [0.72, 1.51, 26.11], [2.15, 5.97, 26.73], [2.15, 10.02, 2.64], [0.72, 11.94, 3.39], [2.15, 7.52, 3.92], [0.72, 9.39, 4.57], [2.15, 11.29, 5.26], [0.72, 6.82, 5.87], [2.15, 8.73, 6.48], [0.72, 10.66, 7.17], [2.14, 12.6, 7.8], [0.71, 8.12, 8.42], [2.15, 10.05, 9.08], [0.71, 11.95, 9.73], [2.15, 7.47, 10.35], [0.71, 9.39, 10.97], [2.14, 11.28, 11.67], [0.72, 6.82, 12.25], [2.15, 8.74, 12.8], [0.71, 10.55, 13.68], [2.14, 12.47, 14.08], [2.18, 8.43, 15.19], [0.71, 6.63, 16.06], [2.14, 11.08, 16.32], [0.71, 9.19, 17.06], [2.16, 7.27, 17.83], [0.71, 11.68, 18.35], [2.14, 9.81, 19.01], [0.71, 7.92, 19.7], [2.14, 12.38, 20.3], [0.72, 10.47, 20.91], [2.15, 8.54, 21.6], [0.72, 6.6, 22.24], [2.15, 11.08, 22.86], [0.72, 9.14, 23.52], [2.15, 7.24, 24.16], [0.72, 11.73, 24.8], [2.15, 9.8, 25.4], [0.72, 7.91, 26.11], [2.15, 12.37, 26.73], [5.01, 10.02, 2.64], [3.58, 11.94, 3.39], [5.01, 7.52, 3.92], [3.58, 9.39, 4.57], [5.01, 11.29, 5.26], [3.58, 6.82, 5.87], [5.01, 8.73, 6.48], [3.58, 10.66, 7.17], [5.01, 12.6, 7.8], [3.58, 8.12, 8.42], [5.01, 10.05, 9.08], [3.58, 11.95, 9.73], [5.01, 7.46, 10.36], [3.58, 9.4, 10.96], [5.01, 11.28, 11.68], [3.58, 6.82, 12.29], [5.01, 8.73, 12.8], [3.58, 10.56, 13.66], [4.99, 12.48, 14.07], [5.01, 8.4, 15.17], [3.59, 6.63, 16.04], [5.0, 11.08, 16.32], [3.59, 9.19, 17.08], [5.01, 7.26, 17.82], [3.57, 11.69, 18.35], [5.01, 9.82, 19.01], [3.58, 7.92, 19.7], [5.01, 12.38, 20.3], [3.58, 10.47, 20.91], [5.01, 8.54, 21.6], [3.58, 6.6, 22.24], [5.01, 11.08, 22.86], [3.58, 9.15, 23.52], [5.01, 7.24, 24.16], [3.58, 11.73, 24.8], [5.01, 9.8, 25.4], [3.58, 7.91, 26.11], [5.01, 12.37, 26.73], [0.72, 6.79, 14.46]], "top_of_the_easiest_route_A": [[-2.15, 10.8, 0.75], [-0.72, 12.58, 1.6], [-2.15, 8.12, 1.89], [-2.15, 10.45, 27.23], [-0.72, 8.63, 28.1], [-2.15, 6.72, 28.5], [0.72, 4.4, 0.75], [2.15, 6.18, 1.6], [0.72, 1.72, 1.89], [0.72, 4.04, 27.23], [2.15, 2.23, 28.1], [0.72, 0.32, 28.5], [0.72, 10.8, 0.75], [2.15, 12.58, 1.6], [0.72, 8.12, 1.89], [0.72, 10.45, 27.23], [2.15, 8.63, 28.1], [0.72, 6.72, 28.5], [3.58, 10.8, 0.75], [5.01, 12.58, 1.6], [3.58, 8.12, 1.89], [3.58, 10.45, 27.23], [5.01, 8.63, 28.1], [3.58, 6.72, 28.5], [-0.71, 10.02, 2.64], [-2.14, 11.94, 3.39], [-0.71, 7.51, 3.92], [-2.14, 9.38, 4.57], [-0.71, 11.28, 5.26], [-2.14, 6.82, 5.87], [-0.71, 8.72, 6.48], [-2.14, 10.65, 7.17], [-0.71, 12.58, 7.8], [-2.14, 8.1, 8.43], [-0.71, 10.03, 9.09], [-2.13, 11.94, 9.73], [-0.71, 7.44, 10.36], [-2.12, 9.36, 10.98], [-0.7, 11.26, 11.68], [-2.17, 6.8, 12.26], [-0.68, 8.66, 12.86], [-2.13, 10.55, 13.66], [-0.7, 12.47, 14.08], [-0.8, 8.49, 15.26], [-2.18, 6.65, 16.05], [-0.74, 11.1, 16.33], [-2.2, 9.22, 17.1], [-0.73, 7.28, 17.82], [-2.17, 11.7, 18.35], [-0.73, 9.83, 19.01], [-2.16, 7.93, 19.69], [-0.73, 12.38, 20.3], [-2.16, 10.48, 20.92], [-0.72, 8.55, 21.6], [-2.16, 6.61, 22.23], [-0.72, 11.09, 22.86], [-2.15, 9.15, 23.52], [-0.72, 7.24, 24.16], [-2.15, 11.73, 24.8], [-0.72, 9.8, 25.4], [-2.15, 7.91, 26.1], [-0.72, 12.37, 26.73], [2.15, 3.61, 2.64], [0.72, 5.53, 3.39], [2.15, 1.11, 3.92], [0.72, 2.98, 4.57], [2.15, 4.88, 5.26], [0.72, 0.41, 5.87], [2.15, 2.32, 6.48], [0.73, 4.25, 7.17], [2.16, 6.18, 7.8], [0.72, 1.7, 8.42], [2.16, 3.63, 9.09], [0.73, 5.53, 9.72], [2.14, 1.05, 10.35], [0.73, 2.98, 10.97], [2.18, 4.85, 11.68], [0.72, 0.4, 12.29], [2.15, 2.32, 12.81], [0.72, 4.16, 13.66], [2.16, 6.07, 14.07], [2.12, 2.01, 15.18], [0.7, 0.23, 16.03], [2.12, 4.71, 16.31], [0.69, 2.81, 17.06], [2.12, 0.87, 17.82], [0.7, 5.31, 18.34], [2.12, 3.43, 19.02], [0.7, 1.52, 19.7], [2.14, 5.99, 20.3], [0.7, 4.08, 20.92], [2.14, 2.14, 21.6], [0.71, 0.2, 22.23], [2.14, 4.69, 22.86], [0.71, 2.75, 23.52], [2.14, 0.84, 24.16], [0.71, 5.33, 24.8], [2.15, 3.4, 25.4], [0.71, 1.51, 26.1], [2.15, 5.97, 26.73], [2.15, 10.02, 2.64], [0.72, 11.94, 3.39], [2.15, 7.51, 3.92], [0.72, 9.39, 4.57], [2.15, 11.28, 5.26], [0.72, 6.82, 5.87], [2.15, 8.72, 6.48], [0.72, 10.65, 7.17], [2.15, 12.58, 7.8], [0.72, 8.1, 8.42], [2.15, 10.03, 9.08], [0.72, 11.94, 9.73], [2.17, 7.46, 10.34], [0.72, 9.37, 10.98], [2.14, 11.26, 11.67], [0.76, 6.77, 12.22], [2.17, 8.73, 12.8], [0.73, 10.55, 13.68], [2.16, 12.48, 14.08], [2.17, 8.45, 15.18], [0.7, 6.68, 16.0], [2.14, 11.1, 16.32], [0.71, 9.21, 17.07], [2.14, 7.28, 17.81], [0.7, 11.7, 18.35], [2.14, 9.82, 19.01], [0.71, 7.93, 19.69], [2.14, 12.39, 20.3], [0.71, 10.48, 20.91], [2.14, 8.55, 21.6], [0.71, 6.61, 22.23], [2.14, 11.09, 22.86], [0.71, 9.15, 23.52], [2.14, 7.24, 24.16], [0.71, 11.73, 24.8], [2.14, 9.8, 25.4], [0.71, 7.91, 26.1], [2.15, 12.37, 26.73], [5.01, 10.02, 2.64], [3.58, 11.94, 3.39], [5.02, 7.51, 3.92], [3.58, 9.39, 4.57], [5.02, 11.28, 5.26], [3.59, 6.82, 5.87], [5.02, 8.72, 6.48], [3.58, 10.65, 7.17], [5.02, 12.58, 7.8], [3.59, 8.11, 8.42], [5.02, 10.04, 9.08], [3.58, 11.94, 9.72], [5.02, 7.46, 10.35], [3.59, 9.39, 10.96], [5.01, 11.27, 11.67], [3.6, 6.8, 12.29], [5.02, 8.73, 12.8], [3.58, 10.56, 13.66], [4.99, 12.5, 14.06], [5.0, 8.42, 15.17], [3.57, 6.64, 16.02], [5.0, 11.11, 16.3], [3.59, 9.21, 17.07], [5.0, 7.28, 17.81], [3.57, 11.7, 18.35], [5.0, 9.83, 19.01], [3.57, 7.92, 19.69], [5.0, 12.39, 20.3], [3.57, 10.48, 20.91], [5.0, 8.55, 21.6], [3.57, 6.61, 22.23], [5.0, 11.09, 22.86], [3.57, 9.15, 23.52], [5.01, 7.24, 24.16], [3.58, 11.74, 24.8], [5.01, 9.8, 25.4], [3.58, 7.91, 26.1], [5.01, 12.37, 26.73], [0.22, 7.35, 14.09]]}, "run_times": ["search for forms and paths on the learned potential PET-MAD (177 atoms): 1,877 s on 16 vCPUs (Intel Xeon).", "r²SCAN relaxations of forms, paths and saddles in the DFT code, 16 runs (129 to 177 atoms): 175 to 2,775 s each on 8 vCPUs (AMD EPYC, Intel Xeon).", "search for forms and paths on the learned potential PET-MAD, 7 runs (129 to 177 atoms): 2 to 420 s each on 8 vCPUs (AMD EPYC, Intel Xeon).", "r²SCAN single point, with a search for lower electronic states, in the DFT code, 12 runs (129 to 177 atoms): 327 to 2,114 s each on 16 vCPUs (AMD EPYC, Intel Xeon).", "PBEsol stresses of the perfect crystal, for its lattice, in the DFT code (2 atoms): 5 s on 16 vCPUs (AMD EPYC).", "PBEsol single point, with a search for lower electronic states, in the DFT code, 3 runs (177 atoms): 27 to 32 s each on one H100.", "RPBE stresses of the perfect crystal, for its lattice, in the DFT code (2 atoms): 7 s on 16 vCPUs (AMD EPYC).", "RPBE single point, with a search for lower electronic states, in the DFT code, 3 runs (177 atoms): 33 to 40 s each on one H100.", "PBEsol single point, with a search for lower electronic states, in the DFT code, 3 runs (129 to 176 atoms): 96 to 627 s each on 16 vCPUs (Intel Xeon).", "RPBE single point, with a search for lower electronic states, in the DFT code, 3 runs (129 to 176 atoms): 78 to 429 s each on 16 vCPUs (AMD EPYC, Intel Xeon).", "r²SCAN single point, with a search for lower electronic states, in the DFT code (129 atoms): 55 s on one H100.", "r²SCAN single point, with a search for lower electronic states, in the DFT code (128 atoms): 31 s on one H200.", "PBEsol single point, with a search for lower electronic states, in the DFT code (128 atoms): 17 s on one H200.", "RPBE single point, with a search for lower electronic states, in the DFT code (128 atoms): 22 s on one H200."]}